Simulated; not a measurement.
{"property": "nucleation of a metal on a surface: a small cluster, flat against heaped", "metal": "Mo", "atoms": 6, "substrate": "a free monolayer of MoS₂, with one top S in 16 missing", "series": ["Mo clusters on a free monolayer of MoS₂, with one top S in 16 missing, by the number of atoms", "Clusters of 6 atoms on a free monolayer of MoS₂, with one top S in 16 missing, by the metal", "Clusters of 6 Mo atoms, by the substrate"], "slab": "The sheet has the bulk crystal's lattice, and one atom is held so that it can't drift. Its cell has 47 atoms.", "method": "Plane-wave PAW DFT, with a dipole correction, a 2×2 k-mesh and 0.03 eV of Gaussian smearing, from which the energies are extrapolated to none. r²SCAN+rVV10 (cutoff 450 eV) chose the structures. PBEsol (420 eV) and rev-vdW-DF2 (420 eV) relaxed those again wherever they give a value, with no wider search. All are on r²SCAN+rVV10's lattice. HSE06+D3(BJ) (420 eV) gives single points on r²SCAN+rVV10's structures. In the DFT code each final energy had a search for lower electronic states with collinear spins, which doesn't try every magnetic order. There is no spin–orbit, zero-point or thermal term, and no vibrations were calculated. The free atom is in each method's lowest state, which needn't be the real atom's.", "search": "The learned potentials PET-MAD-S v1.6.0 and PET-OMat-S v1.0.0 (with D3) and a third one relaxed 490 random, grown and altered starts, and any that split or came within 4.3 Å of its periodic image was dropped. r²SCAN+rVV10 at 450 eV on a 1×1 k-mesh shifted off Γ began to relax 19 of their low structures, and went on with 6, of which 3 had the full settings. A potential also chose some of the relaxations' steps, but every structure here ends on DFT's own forces (at most 0.06 eV/Å, or 0.08 in the other relaxed methods).", "definitions": "A cluster is heaped if an atom sits on top of others, or stands over 1.2 Å above one and clearly further from the slab, so an upright one counts. Any other is called flat, and can be tilted, puckered or even three-dimensional. Either may be a saddle. One under which a bond of the slab has parted counts apart, as reacted. Reactions, alloying and defects weren't searched for. But for their difference, the energies are of the lower of flat and heaped, and a positive binding is a gain.", "known_errors": "This method missed our own marks against measurements. In r²SCAN+rVV10, dimers' binding on metals had a median error of 47% (0.09 eV; always guessing the measured median gives 34%), too strong in 6 of 14, with the right sign in 10 of 11 changes over 0.1 eV. Lone atoms' binding, nearly all on metals, had a median error of 26% (0.53 eV; always guessing the measured median gives 15%), too strong in 21 of 26, with the right sign in 48 of 62 changes over 0.1 eV. Whether the flat cluster of six is the lower gave the observed wetting in 50 of 59 pairs, and wrongly said 'wets' in 9 and 'does not wet' in 0, while guessing that metals alone are wetted gets 50. No nitride, silica or passivated face was among these. A search of twice the effort from another seed, on 25 random pairs of this sort, ended over 0.1 eV lower for 8 of 129 structures and as much higher for 1 (by at most 1.2 eV, or 11% of that one's binding against free atoms). It found 6 forms that the first hadn't, and missed 3. With a denser mesh (and a metal one layer thicker) or a wider sheet, the binding per atom of 12 clusters of four against free atoms moved by at most 0.09 eV (2%). Heaped less flat moved by at most 0.11 eV (10% of its mean size), but for one case whose new search missed the lowest heap, by 2.0 eV.", "doubts": ["The lone adatom sits in the cell's one vacancy, so a binding against lone adatoms or smaller clusters sets one cluster on one vacancy against parts that each have their own. It's far weaker than the binding of an atom that arrives over the perfect sheet, and a negative value doesn't mean that the atoms repel.", "Some of these results are doubtful; see the notes after them."], "note": "Its flat form's atoms differ in height by 1.7 Å, so that form isn't a level layer.", "energies_eV": {"heaped less flat, for the whole cluster (positive if flat is lower)": {"r²SCAN+rVV10": -0.84, "PBEsol": -0.98, "rev-vdW-DF2": -0.79, "HSE06+D3(BJ)": -0.12}, "binding per atom, against lone adatoms": {"r²SCAN+rVV10": 0.11, "PBEsol": 0.54, "rev-vdW-DF2": 0.45, "HSE06+D3(BJ)": -0.43}, "binding of the last atom, against a lone adatom": {"r²SCAN+rVV10": 0.19, "PBEsol": 0.61, "rev-vdW-DF2": 0.42}, "energy per atom over the bulk metal": {"r²SCAN+rVV10": 2.2, "PBEsol": 2.12, "rev-vdW-DF2": 2.08}, "binding per atom, against free atoms": {"r²SCAN+rVV10": 3.79, "PBEsol": 5.0, "rev-vdW-DF2": 4.68, "HSE06+D3(BJ)": 3.8}, "binding against two clusters, of 4 and 2 atoms": {"r²SCAN+rVV10": 1.01, "PBEsol": 1.25, "rev-vdW-DF2": 1.15, "HSE06+D3(BJ)": -0.05}, "binding against two clusters, of 3 and 3 atoms": {"r²SCAN+rVV10": 1.85, "PBEsol": 2.33, "rev-vdW-DF2": 2.21}}, "agreement_on_the_sign": {"heaped less flat, for the whole cluster (positive if flat is lower)": "all 4 methods agree", "binding per atom, against lone adatoms": "the methods disagree"}, "structures_in_r²SCAN+rVV10": {"surface_cell_ang": [[12.69, 0.0], [-6.35, 10.99]], "flat": {"shape": "three-dimensional", "raised_atoms": 0, "distances_between_neighbours_ang": [2.2, 2.2, 2.28, 2.52, 2.52, 2.54, 2.57, 2.57, 2.68, 2.69], "each_atom's_nearest_in_the_slab_ang": ["S 2.74, S 2.74, Mo 2.76, Mo 2.77, S 3.13, S 3.13", "S 2.43", "S 2.47", "S 2.43", "S 2.50, S 2.50", "S 2.47"], "heights_over_the_clean_slab's_highest_atom_but_H_ang": [0.57, 2.31, 2.24, 2.31, 1.55, 2.24], "largest_move_of_a_slab_atom_but_H_ang": 0.2, "bader_charge_e": 1.94, "atoms'_Hirshfeld_moments_muB": [0.0, -0.3, 0.2, -0.3, 0.2, 0.2], "moment_of_the_cell_muB": 0.0, "highest_filled_and_lowest_empty_level_on_the_mesh_from_the_vacuum_eV": [-4.04, -3.69], "binding_within_the_cluster_lifted_off_and_frozen_eV": 13.34, "binding_of_that_frozen_cluster_to_the_slab_eV": 8.54, "distance_to_its_periodic_image_ang": 8.7, "atoms_from_its_middle_ang": ["Mo 0.00 0.10 -1.30", "Mo 1.27 1.50 0.44", "Mo 1.99 -0.57 0.37", "Mo -1.27 1.50 0.44", "Mo 0.00 -1.96 -0.32", "Mo -1.99 -0.57 0.37"], "nearest_slab_atoms_ang": ["S 1.59 2.26 -1.85", "S -1.59 2.26 -1.85", "S 3.03 -0.43 -1.87", "S -3.03 -0.43 -1.87", "S 1.58 -3.19 -1.82", "S -1.58 -3.19 -1.82", "Mo -1.57 0.53 -3.53", "Mo 1.57 0.53 -3.53", "Mo 0.00 -2.25 -3.40"]}, "heaped": {"shape": "three-dimensional", "raised_atoms": 2, "distances_between_neighbours_ang": [2.19, 2.34, 2.4, 2.4, 2.43, 2.44, 2.67, 2.67, 2.81, 2.88, 2.88, 2.9], "each_atom's_nearest_in_the_slab_ang": ["S 2.62, S 2.62, Mo 2.63, Mo 2.97, Mo 2.98", "S 2.42, S 2.47", "S 2.42, S 2.47", "S 2.42, S 2.42", "S 4.48", "S 4.08"], "heights_over_the_clean_slab's_highest_atom_but_H_ang": [0.44, 1.5, 1.5, 1.63, 3.18, 3.62], "largest_move_of_a_slab_atom_but_H_ang": 0.26, "bader_charge_e": 1.85, "atoms'_Hirshfeld_moments_muB": [0.0, 0.6, 0.6, 0.3, -0.2, -0.1], "moment_of_the_cell_muB": 2.0, "highest_filled_and_lowest_empty_level_on_the_mesh_from_the_vacuum_eV": [-3.55, -3.33], "binding_within_the_cluster_lifted_off_and_frozen_eV": 13.7, "binding_of_that_frozen_cluster_to_the_slab_eV": 9.02, "distance_to_its_periodic_image_ang": 9.6, "atoms_from_its_middle_ang": ["Mo -1.52 0.88 -1.54", "Mo -0.86 -1.18 -0.48", "Mo 0.59 1.34 -0.48", "Mo 1.80 -1.04 -0.34", "Mo -1.00 0.58 1.20", "Mo 0.99 -0.57 1.64"], "nearest_slab_atoms_ang": ["S 0.61 -2.28 -2.05", "S 2.28 0.61 -2.05", "S -2.56 -2.16 -1.99", "S 0.59 3.30 -1.99", "S -2.53 3.23 -2.12", "S -4.06 0.57 -2.12", "Mo -2.64 1.52 -3.83", "S 3.77 -2.17 -2.00", "Mo 0.57 1.48 -3.57", "Mo -1.00 -1.23 -3.57", "Mo 2.20 -1.27 -3.61"]}}, "states_in_HSE06+D3(BJ)": {"flat": {"moment_of_the_cell_muB": 0.0, "highest_filled_and_lowest_empty_level_on_the_mesh_from_the_vacuum_eV": [-4.14, -3.42]}, "heaped": {"moment_of_the_cell_muB": 2.0, "highest_filled_and_lowest_empty_level_on_the_mesh_from_the_vacuum_eV": [-3.63, -3.06]}, "clean slab": {"band_edges_from_the_vacuum_on_a_3x3_mesh_through_Gamma_eV": [-6.25, -4.62]}, "D3's_part_of_heaped_less_flat_which_can_jump_with_coordination_eV": 0.78}, "lone_adatom": {"binding_against_the_free_atom_eV": {"r²SCAN+rVV10": 3.68, "PBEsol": 4.46, "rev-vdW-DF2": 4.23, "HSE06+D3(BJ)": 4.23}, "in_r²SCAN+rVV10": {"each_atom's_nearest_in_the_slab_ang": ["Mo 2.56, Mo 2.71, Mo 2.72, S 2.88, S 2.89"], "heights_over_the_clean_slab's_highest_atom_but_H_ang": [0.28], "largest_move_of_a_slab_atom_but_H_ang": 0.12, "bader_charge_e": 0.59, "atoms'_Hirshfeld_moments_muB": [2.0], "moment_of_the_cell_muB": 2.0, "highest_filled_and_lowest_empty_level_on_the_mesh_from_the_vacuum_eV": [-5.24, -4.63]}}, "free_atom's_unpaired_electrons": {"r²SCAN+rVV10": 6.0, "PBEsol": 6.0, "rev-vdW-DF2": 6.0, "HSE06+D3(BJ)": 6.0}, "bulk_metal_cohesive_energy_eV": {"r²SCAN+rVV10": 5.99, "PBEsol": 7.12, "rev-vdW-DF2": 6.76}, "clean_slab_in_r²SCAN+rVV10": {"band_edges_from_the_vacuum_on_a_3x3_mesh_through_Gamma_eV": [-6.02, -4.85]}, "other_runs": "Those of the lone adatom, the clean slab and the other references are in this pair's record of two atoms, and each smaller cluster's in its own.", "notes_on_the_results": {"doubts": ["With 2, 3 and 4 Mo a reacted structure lies lower in r²SCAN+rVV10, so the intact ones that the energies use are only metastable.", "The program questioned the state or energy of the heaped cluster in r²SCAN+rVV10 (unconfirmed_state) and the heaped cluster in HSE06+D3(BJ) (dispersion_reference_change, unconfirmed_state)."]}, "run_times": ["relaxations with a learned potential, and not DFT, 5 runs (53 atoms): 1 to 21 s each on one shared H100.", "search for a cluster's structures on the learned potential PET-MAD-S v1.6.0 (53 atoms): 295 s on 8 vCPUs (Intel Xeon).", "search for a cluster's structures on the learned potential PET-OMat-S v1.0.0 (53 atoms): 485 s on 8 vCPUs (AMD EPYC).", "r²SCAN+rVV10 points of a first look at a cluster, in the DFT code, 7 runs (53 atoms): 194 to 397 s each on 8 vCPUs (AMD EPYC).", "r²SCAN+rVV10 points of a first look at a cluster (first steps chosen on PET-MAD-S v1.6.0, corrected to them), in the DFT code, 6 runs (53 atoms): 219 to 352 s each on 8 vCPUs (AMD EPYC).", "r²SCAN+rVV10 points of a first look at a cluster (first steps chosen on PET-OMat-S v1.0.0, corrected to them), in the DFT code, 6 runs (53 atoms): 199 to 439 s each on 8 vCPUs (AMD EPYC).", "r²SCAN+rVV10 points that relax a cluster, in the DFT code, 3 runs (53 atoms): 288 to 356 s each on 8 vCPUs (AMD EPYC, Intel Xeon).", "r²SCAN+rVV10 points that relax a cluster (first steps chosen on PET-OMat-S v1.0.0, corrected to them), in the DFT code (53 atoms): 216 s on 8 vCPUs (AMD EPYC).", "r²SCAN+rVV10 points that relax a cluster (first steps chosen on PET-MAD-S v1.6.0, corrected to them), in the DFT code, 2 runs (53 atoms): 266 to 366 s each on 8 vCPUs (AMD EPYC).", "r²SCAN+rVV10 points that relax a cluster, with the search for lower states, in the DFT code, 2 runs (53 atoms): 361 to 740 s each on 16 vCPUs (AMD EPYC).", "r²SCAN+rVV10 points that relax a cluster, with the search for lower states (first steps chosen on PET-MAD-S v1.6.0, corrected to them), in the DFT code (53 atoms): 725 s on 16 vCPUs (AMD EPYC).", "PBEsol points that relax a cluster, with the search for lower states, in the DFT code (53 atoms): 203 s on 16 vCPUs (AMD EPYC).", "rev-vdW-DF2 points that relax a cluster, with the search for lower states, in the DFT code (53 atoms): 275 s on 16 vCPUs (AMD EPYC).", "HSE06+D3(BJ) single point of a cluster on its slab, with the search for lower states, in the DFT code, 2 runs (53 atoms): 79 to 143 s each on one H200.", "r²SCAN+rVV10 single points of a cluster lifted off its slab, with the search for lower states, in the DFT code, 2 runs (6 atoms): 260 to 571 s each on 8 vCPUs (AMD EPYC).", "PBEsol points that relax a cluster, with the search for lower states (first steps chosen on PET-MAD-S v1.6.0, corrected to them), in the DFT code (53 atoms): 332 s on 16 vCPUs (AMD EPYC).", "rev-vdW-DF2 points that relax a cluster, with the search for lower states (first steps chosen on PET-MAD-S v1.6.0, corrected to them), in the DFT code (53 atoms): 196 s on 16 vCPUs (AMD EPYC)."]}